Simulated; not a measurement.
{"property": "how strain changes a point defect's energies", "host": "quartz-type GeO2", "formula": "GeO2", "defect": "N on a site of O", "symbol": "N_O", "method": "Plane-wave PAW DFT, in a supercell of 126 sites with one k-point away from Γ, Gaussian smearing of 0.01 eV and no symmetry, at 0 K and without vibrations, dispersion or spin–orbit coupling. Each charge starts from its own lowest site, structure and spin, which a search of many sites, rebonded shapes and random moves had found in r²SCAN and HSE06, without strain and with an older build. HSE06 relaxed the atoms to 0.005 eV/Å without strain, and to 0.01 at each strain of the series. DD-r²SCAN and r²SCAN each moved the atoms again, without strain. Each method has its own lattice and elastic constants, and its cutoff's middle is 510 eV in HSE06, 570 eV in DD-r²SCAN and 570 eV in r²SCAN. DD-r²SCAN is a dielectric-dependent global hybrid on r²SCAN, whose 33.9% of exact exchange is the inverse of r²SCAN's optical permittivity. Each relaxed cell was searched for lower electronic states, with an open shell's net spin held. A strained one starts from the unstrained structure and magnetic order, so another form may come lower under strain. Dipoles come from the stress less the perfect supercell's, averaged over the defect's own symmetry. Charged formation energies have Kumagai and Oba's correction, with r²SCAN's static permittivity and its slope in the strain. Their dipoles take the band edge's own slope, in place of the program's estimated offset.", "known_error": "Against measurements, and as a share of their mean size, HSE06 missed the volumes of 12 dopants in Si, Ge, GaAs and diamond by 20% on average, the pressure shifts of 16 levels in Si, Ge, GaAs and InP by 19%, and the traceless dipoles of 6 defects in Si and diamond by 26%, with every clear sign right. Most of those levels' shifts are largely the band's own. No other host was checked, and so no oxide or nitride.", "definitions": "Strain and stress are positive in tension. The conventional cell's a lies along x and its b in the plane of x and y, and tensors are listed as xx, yy, zz, yz, xz and xy. The elastic dipole is minus the formation energy's slope in the strain, with the atoms' chemical potentials fixed. The relaxation volume is that energy's slope in the pressure, where 1 Å³ is 6.24 meV/GPa. It's the crystal's change of volume at a fixed number of sites. An atom's listed neighbours are only its nearest, and may leave out bonds that are over about a tenth longer. A charged defect's values depend on where its electrons go, and have the Fermi level tied to the valence band's top unless they name the conduction band. Where a strain splits either edge, dipoles and slopes take its mean, while the series takes the highest valence state and the lowest conduction one. Under biaxial strain the crystal is a film on the named plane with a free face, and under uniaxial stress a bar along the named direction with free sides, both by linear elasticity. Slopes are for the printed orientation under each equivalent plane or direction. The series takes at each sign the one that lowers the energy most, as if the defect could turn. Each charge is oriented and turned by itself, so the difference of two charges' printed slopes needn't be a level's. The values hold only for the printed form and its copies under the host's symmetry. Any form on an unlike site or along an unlike bond wasn't strained, though it can lie close in energy and have slopes of the other sign.", "notes": ["By the search it can also take the charge +1 and +2, at which it wasn't strained.", "All the methods share a supercell and k-point that needn't have the host's symmetry. Where an unpaired electron has nearly equal orbitals to choose from, that can pick one or turn the dipole."], "host_crystal": {"space_group": "P3_121", "a_b_c_Å": {"HSE06": [5.066, 5.066, 5.698], "DD-r²SCAN": [4.996, 4.996, 5.633], "r²SCAN": [4.987, 4.987, 5.675]}, "volume_per_atom_Å3": {"HSE06": 14.07, "DD-r²SCAN": 13.53, "r²SCAN": 13.58}, "bulk_modulus_GPa": {"HSE06": 37, "DD-r²SCAN": 39, "r²SCAN": 40}, "elastic_constants_in_HSE06_GPa": {"C11": 62, "C12": 19, "C13": 22, "C14": -3, "C24": 3, "C33": 99, "C44": 37, "C56": -3, "C66": 22}, "band_gap_eV": {"HSE06": 5.51, "DD-r²SCAN": 7.84, "r²SCAN": 4.22}, "gap_under_pressure_meV_per_GPa": {"HSE06": 56.0, "DD-r²SCAN": 51.3, "r²SCAN": 41.7}, "dipole_to_add_per_unit_charge_for_the_conduction_band_in_HSE06_eV": [2.2, 2.2, 1.5, 0.0, 0.0, 0.0]}, "states": [{"charge": 0, "net_spin_μB": 1, "structure_in_HSE06": {"point_group_within_0.04_Å": "1", "in_words": "One N has 2 Ge at 1.83 Å, and lies 0.16 Å from a site of O, which in the perfect crystal has 2 neighbours at a mean 1.74 Å. The largest moments, in μB, are 0.82 on N.", "nearest_atoms_Å": ["N 0.00 0.00 0.00", "Ge 0.55 -1.67 -0.52", "Ge -1.11 0.37 1.41"]}, "Bader_charges_and_volumes_in_HSE06": "N -1.09 e and 18.4 Å³; the perfect host's Ge +2.60 e and 7.5 Å³; the perfect host's O -1.30 e and 17.3 Å³", "elastic_dipole_eV": {"HSE06": [0.1, 0.8, 0.3, 0.5, -0.4, -0.8], "DD-r²SCAN": [0.1, 1.0, 0.5, 0.5, -0.4, -1.0], "r²SCAN": [0.0, 0.9, 0.3, 0.4, -0.5, -1.0]}, "relaxation_volume_Å3": {"HSE06": 1.8, "DD-r²SCAN": 2.1, "r²SCAN": 1.7}, "slopes_of_the_formation_energy": {"meV_per_%_of_biaxial_strain": {"(0 0 1)": {"HSE06": -7, "DD-r²SCAN": -8, "r²SCAN": -8}}, "meV_per_%_of_strain_under_uniaxial_stress": {"[1 0 0]": {"HSE06": 1, "DD-r²SCAN": 2, "r²SCAN": 3}, "[1 1 0]": {"HSE06": 5, "DD-r²SCAN": 5, "r²SCAN": 5}, "[0 1 0]": {"HSE06": -14, "DD-r²SCAN": -17, "r²SCAN": -17}}}}, {"charge": -1, "net_spin_μB": 0, "structure_in_HSE06": {"point_group_within_0.1_Å": "1", "in_words": "One N has 2 Ge at 1.74 Å, and lies 0.25 Å from a site of O, which in the perfect crystal has 2 neighbours at a mean 1.74 Å.", "nearest_atoms_Å": ["N 0.00 0.00 0.00", "Ge -1.66 0.31 -0.40", "Ge 0.73 0.71 1.41"]}, "Bader_charges_and_volumes_in_HSE06": "N -1.59 e and 19.8 Å³", "elastic_dipole_eV": {"HSE06": [1.1, 0.3, -0.4, -0.7, 1.5, 0.4], "DD-r²SCAN": [1.0, 0.3, -0.7, -0.9, 1.7, 0.5], "r²SCAN": [1.0, 0.3, -0.6, -0.7, 1.6, 0.5]}, "relaxation_volume_Å3": {"HSE06": 2.1, "DD-r²SCAN": 1.7, "r²SCAN": 1.7}, "relaxation_volume_with_the_Fermi_level_at_the_conduction_band_Å3": {"HSE06": -6.9, "DD-r²SCAN": -6.5, "r²SCAN": -4.9}, "slopes_of_the_formation_energy": {"meV_per_%_of_biaxial_strain": {"(0 0 1)": {"HSE06": -16, "DD-r²SCAN": -16, "r²SCAN": -16}}, "meV_per_%_of_strain_under_uniaxial_stress": {"[1 0 0], [1 1 0]": {"HSE06": -10, "DD-r²SCAN": -10, "r²SCAN": -10}, "[0 1 0]": {"HSE06": 2, "DD-r²SCAN": 3, "r²SCAN": 3}}}}], "levels": [{"transition": "(0/-1)", "above_the_valence_band_eV": {"HSE06": 3.53, "DD-r²SCAN": 4.95, "r²SCAN": 2.62}, "growth_of_its_distance_from_the_valence_band_meV_per_GPa": {"HSE06": 1, "DD-r²SCAN": -3, "r²SCAN": 0}, "growth_of_its_distance_from_the_conduction_band_meV_per_GPa": {"HSE06": 55, "DD-r²SCAN": 54, "r²SCAN": 42}}], "agreement_of_the_methods": "Each of the defect's volumes and slopes has 3 methods. Of the 8 that aren't close to zero, they agree on every sign, and their range is a median 17% of the largest size.", "series_in_HSE06": {"hydrostatic_pressure": {"volume_change_%": [-1.5, 0.0, 1.5], "pressure_GPa": [0.57, 0.0, -0.55], "band_gap_eV": [5.543, 5.513, 5.48], "charge_0": {"change_in_formation_energy_meV": [7, 0, -7], "mean_distance_from_N_to_its_2_nearest_Ge_Å": [1.829, 1.83, 1.831]}, "charge_-1": {"change_in_formation_energy_meV": [7, 0, -8], "mean_distance_from_N_to_its_2_nearest_Ge_Å": [1.737, 1.737, 1.737]}, "(0/-1)_above_the_valence_band_eV": [3.529, 3.529, 3.528]}, "biaxial_strain_on_(0 0 1)": {"strain_%": [-2.0, -1.0, 0.0, 1.0, 2.0], "stress_GPa": [-1.51, -0.73, 0.0, 0.7, 1.36], "volume_change_per_unit_strain": 1.55, "band_gap_eV": [5.557, 5.546, 5.513, 5.474, 5.432], "rise_of_the_valence_top_beyond_its_mean_slope_meV": [26, 3, 0, 0, 0], "charge_0": {"change_in_formation_energy_meV": [16, 8, 0, -8, -16], "mean_distance_from_N_to_its_2_nearest_Ge_Å": [1.828, 1.829, 1.83, 1.83, 1.831]}, "charge_-1": {"change_in_formation_energy_meV": [5, 13, 0, -16, -34], "mean_distance_from_N_to_its_2_nearest_Ge_Å": [1.738, 1.737, 1.737, 1.736, 1.736]}, "(0/-1)_above_the_valence_band_eV": [3.518, 3.534, 3.529, 3.521, 3.512]}, "uniaxial_stress_along_[1 0 0]_unless_another_is_named": {"strain_%": [-1.0, 0.0, 1.0], "stress_GPa": [-0.52, 0.0, 0.54], "volume_change_per_unit_strain": 0.58, "band_gap_eV": [5.525, 5.513, 5.498], "charge_0": {"direction": ["[1 1 0]", null, "[0 1 0]"], "change_in_formation_energy_meV": [-4, 0, -14], "mean_distance_from_N_to_its_2_nearest_Ge_Å": [1.83, 1.83, 1.83]}, "charge_-1": {"direction": ["[0 1 0]", null, "[1 0 0]"], "change_in_formation_energy_meV": [-3, 0, -10], "mean_distance_from_N_to_its_2_nearest_Ge_Å": [1.737, 1.737, 1.736]}, "(0/-1)_above_the_valence_band_eV": [3.531, 3.529, 3.533]}}, "run_times": ["HSE06 relaxation and search for lower states of the perfect supercell, in the DFT code (126 atoms): 28 s on one H200.", "HSE06 relaxation and search for lower states, in the DFT code, 2 runs (126 atoms): 29 to 31 s each on one H100.", "HSE06 relaxations and searches for lower states under strain of the perfect supercell, in the DFT code, 5 runs (126 atoms): 38 to 70 s each on one H200.", "HSE06 relaxations and searches for lower states under strain, in the DFT code, 2 runs (126 atoms): 162 to 192 s each on one H100.", "DD-r²SCAN relaxation and search for lower states of the perfect supercell, in the DFT code (126 atoms): 34 s on one H200.", "DD-r²SCAN relaxation and search for lower states, in the DFT code, 2 runs (126 atoms): 35 to 44 s each on one H100.", "r²SCAN relaxation and search for lower states of the perfect supercell, in the DFT code (126 atoms): 163 s on 8 vCPUs (AMD EPYC).", "r²SCAN relaxation and search for lower states, in the DFT code, 2 runs (126 atoms): 135 to 202 s each on 8 vCPUs (Intel Xeon)."]}